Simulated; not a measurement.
{"formula": "Ba6Ga5", "space_group": "Immm", "property": "plasma frequency and Fermi velocity", "method": {"name": "r²SCAN", "program": "The DFT code and BoltzTraP2 26.3.1", "known_error": "In our tests on 28 metals, its plasma frequencies missed the measured ones by 13% in the median and were mostly too high, most of all in the magnets Fe and FeSn, at 1.7 and 2.6 times the measured."}, "notes": ["BoltzTraP2 interpolated the bands from 639 irreducible k-points. The sums over the Fermi surface are at 300 K, without spin–orbit coupling. The plasma frequency is Drude's, unscreened. All electrons are taken to have one mean free path λ, which isn't calculated. Correlations that make electrons heavier are left out.", "These are the figures of the magnetic order that is given, and can change much with that order."], "caution": "The crystal's structure or ground state is in some doubt; see the notes after the results.", "values": {"plasma_frequency_eV": 1.59, "rms_fermi_velocity_1e5_m_per_s": 3.09, "resistivity_times_mean_free_path_1e-16_ohm_m2": 68.0, "lowest_plasma_frequency_eV": 1.15, "highest_plasma_frequency_eV": 1.9, "resistivity_times_mean_free_path_along_best_axis_1e-16_ohm_m2": 48.1, "resistivity_times_mean_free_path_along_worst_axis_1e-16_ohm_m2": 118, "spin_polarisation_of_current_percent": -65}, "structure": {"cell": {"a": 5.748, "b": 8.249, "c": 17.285}, "sites": [["Ba", "4g", 0, 0.2435, 0], ["Ba", "8l", 0, 0.2504, 0.3355], ["Ga", "2b", 0, 0.5, 0.5], ["Ga", "4i", 0, 0, 0.1723], ["Ga", "4j", 0.5, 0, 0.3267]], "relaxed_in": "r²SCAN", "starting_structure": "a guess, made by putting other elements into a known structure and scaling its cell"}, "ground_state": {"method": "r²SCAN", "program": "dft", "energy_above_hull_meV_per_atom": 112, "magnetic_order": "ferrimagnetic"}, "notes_on_the_results": {"notes": ["The plasma frequency is 1.90 eV along a, 1.63 along b and 1.15 along c, with a root mean square of 1.59.", "The resistivity times λ is 48.1 × 10⁻¹⁶ Ω m² along a, 67.4 along b and 118 along c, with a harmonic mean of 68.0.", "The mean plasma frequency is 0.67 eV for the majority spin and 1.45 eV for the minority spin, which add in squares. In these sums the two spins have 0.03 and 0.35 states per eV and atom, with root-mean-square velocities of 4.41 and 2.93 × 10⁵ m/s. With one relaxation time, the current's spin polarisation is 65%, in favour of the minority spin.", "The remaining notes are on the crystal's structure and ground state.", "DFT often gives a metal weak moments that the real one lacks, so this one's may not be real."]}, "run_times": {"this_property": ["r²SCAN single point with band energies, 7 runs (11 atoms, 240 k-points, spin-polarised): from 22 s (bands at 42 k-points) to 91 s (bands at 320 k-points) on 16 vCPUs, summing to 6.3 min.", "BoltzTraP2, band interpolation and Boltzmann transport, 4 runs (11 atoms): from 3 s (14 bands, 42 irreducible k-points) to 4 s (14 bands, 639 irreducible k-points) on 4 vCPUs (AMD EPYC), summing to 14 s.", "Together these used 1.7 vCPU-hours."]}}